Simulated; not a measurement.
{"material": "P2₁/c Ag₂SiS₃(10-1) on Fd-3m Ag₂MoO₄(111)", "family": "junctions of semiconductors and insulators", "design": {"substrate": "Ag2MoO4", "film": "Ag2SiS3", "fit": 1}, "method": "One abrupt interface between two stoichiometric slabs in vacuum, at 0 K, with the film strained to the substrate. Indices are on the axes of each space group's standard setting. Each crystal was relaxed beforehand in r²SCAN+rVV10 in VASP. The learned potential PET-MAD ranked its faces and endings, and with D3 chose the arrangement, and but for magnetic metals and some other magnets set the film's thinning and inner displacements and each slab's far face, which DFT holds as they are. r²SCAN+rVV10 in our DFT code (PAW, 480 eV, dipole correction) relaxed up to 6 Å on each side of the interface, and the same atoms of each slab alone, for up to three pairs of endings. The values are those of the pair with the highest work of separation less the cost of its two cuts, which is the potential's less what the bare slabs gain in DFT. Band edges are those of the unstrained bulk crystals in HSE06, plus any spin–orbit shift from r²SCAN in VASP, lined up by the atoms' potentials in each slab's middle, and followed to the interface along any field there.", "check_against_measurements": {"summary": "The valence offsets were compared with published measurements on 103 pairs, whatever face was measured, and the conduction offsets on 40, many of them derived from measured gaps. They were 0.91 and 0.93 eV off (root mean square). Half of the valence offsets were within 0.38 eV, but 19 missed by over 1 eV, and the worst by 3.9 eV. Sorted afterwards, those with a face that is said to be made neutral by a partly filled plane, or with a warning of a field, did no better than predicting no change, and those with a gap of over 6 eV were about 1.2 eV off. The work and the dipole are unchecked. About a fifth of the library was added after this comparison: most of its magnets, ordered alloys and semimetals, every crystal of over 24 atoms, and those with Pr, Nd or a noble gas.", "properties": {"valence offset": {"bar": "missed, with a mean error in a change of 0.92 eV, against a bar of 0.35 and 1.76 for predicting no change", "least_change_taken_as_resolved": "0.95 eV"}, "conduction offset": {"bar": "missed, with a mean error in a change of 0.70 eV, against a bar of 0.35 and 1.42 for predicting no change", "least_change_taken_as_resolved": "0.95 eV"}}}, "known_limit": "Our DFT code often warns that a k-mesh, which is shifted off Γ, lacks the crystal's symmetry. For 107 bulk crystals with that warning, the HSE06 gaps were within 0.1 eV of VASP's. Its effect on the slabs is untested.", "warnings": ["Nothing tests how far the two crystals would react in time, or whether this interface could be grown. Other faces, endings or oxygen contents can give very different values."], "caution": "Some of these results are doubtful; see the notes after them.", "substrate": {"formula": "Ag2MoO4", "space_group": "Fd-3m", "lattice_lengths_A": [9.24, 9.24, 9.24], "face": "(111)", "cells_in_the_ending": 2, "outer_planes_before_relaxing": "Ag₃, O₈ at 1.4 Å, Mo₂ at 2.0 Å, Ag₂ at 2.7 Å", "on_the_relaxed_bare_face": "each element's outermost atom lies at a depth of 0.0 Å for O, 0.6 Å for Ag and 1.1 Å for Mo", "hse06_gap_eV": 3.5, "r2scan_rvv10_gap_without_spin_orbit_coupling_eV": 2.34, "spin_orbit_coupling_included": true, "bare_ionisation_energy_eV": 6.98, "bare_electron_affinity_eV": 3.48}, "film": {"formula": "Ag2SiS3", "space_group": "P2_1/c", "lattice_lengths_A": [6.587, 6.612, 13.043], "face": "(10-1)", "cells_in_the_ending": 1, "outer_planes_before_relaxing": "Ag, S₂ at 0.7 Å, SiS at 1.4 Å, Ag₂ at 2.5 Å (the cut goes through a plane of S₃, and leaves it partly filled, with S₂)", "on_the_relaxed_bare_face": "each element's outermost atom lies at a depth of 0.0 Å for S, 0.1 Å for Ag and 0.8 Å for Si", "note": "The lattice lengths are the unstrained crystal's, and the bare levels the strained film's.", "hse06_gap_eV": 2.51, "r2scan_rvv10_gap_without_spin_orbit_coupling_eV": 1.82, "spin_orbit_coupling_included": true, "bare_ionisation_energy_eV": 6.48, "bare_electron_affinity_eV": 3.97}, "fit": "1 cell of Ag₂SiS₃(10-1) on 2 of Ag₂MoO₄(111), with [010] along [1-10], in 73.9 Å² and 184 atoms; the film is strained by −1.2% and −1.9% in the plane and +2.0% along its normal", "values": {"valence_offset_eV": -0.3, "conduction_offset_eV": -1.29, "work_of_separation_J_per_m2": 0.6, "shortest_distance_across_A": 2.19, "interface_dipole_eV": -0.8, "alignment": "staggered (type II), with the lower conduction edge in Ag₂SiS₃ and the higher valence edge in Ag₂MoO₄"}, "standard_errors": {}, "definitions": {"valence_offset_eV": "The film's valence edge less the substrate's.", "conduction_offset_eV": "The film's conduction edge less the substrate's.", "work_of_separation_J_per_m2": "The energy to part the interface into two relaxed slabs, with the film still strained.", "shortest_distance_across_A": "The shortest distance between an atom of the substrate and one of the film.", "interface_dipole_eV": "How far joining raises the film's levels against the substrate's, from where a common vacuum level puts them."}, "search": ["the learned potential PET-MAD, with D3's dispersion, relaxed 48 placings of 2 pairs of endings, and has a work of separation of 0.62 J/m² for this one", "Ag₂MoO₄(111) is made neutral by a partly filled outer plane, and ends, before relaxing and in 2 cells of its face, in Ag₃, O₈ at 1.4 Å, Mo₂ at 2.0 Å, Ag₂ at 2.7 Å", "Ag₂SiS₃ ends, before relaxing and in one cell of its face, in Ag, S₂ at 0.7 Å, SiS at 1.4 Å, Ag₂ at 2.5 Å (the cut goes through a plane of S₃, and leaves it partly filled, with S₂)"], "other_endings": ["in the same DFT with Ag₂MoO₄ ending in O₂, Ag at 1.1 Å, Mo₂ at 1.8 Å, O₆ at 2.4 Å, which ranks 0.17 J/m² behind: valence offset +0.92 eV, conduction offset −0.07 eV, dipole −0.74 eV and work of separation 0.45 J/m², with a bare ionisation energy of 8.14 eV for Ag₂MoO₄ and Ag–O nearest across (its joined cell's furthest atom, of Ag, moved 1.33 Å; less sure, for a rearranged joined cell)"], "bonding": "shortest distance across 2.19 Å (Ag–O, the film's atom first); contacts within 1.17 times their covalent radii and 0.7 Å of both atoms' shortest: Ag–O 1.4 per nm² at 2.19 Å, S–Ag 4.1 per nm² at 2.40–2.80 Å, Ag–Ag 2.7 per nm² at 2.76–2.97 Å", "structure": {"cell_A": [[-3.267, 5.658, 0.0], [-9.8, -5.658, 0.0], [0.0, 0.0, 56.0]], "symbols": "Ag Ag Ag O O O O O O O O Mo Mo Ag Ag Mo Mo O O O O O O O O Ag Ag Ag Ag Ag Ag O O O O O O O O Mo Mo Ag Ag Mo Mo O O O O O O O O Ag Ag Ag Ag Ag Ag O O O O O O O O Mo Mo Ag Ag Mo Mo O O O O O O O O Ag Ag Ag Ag Ag Ag O O O O O O O O Mo Mo Ag Ag Mo Mo O O O O O O O O Ag Ag Ag Ag S S S Si Ag Ag Ag Si S S S S S S Si Ag Ag Ag Ag Si S S S S S S Si Ag Ag Ag Ag Si S S S S S S Si Ag Ag Ag Ag Si S S S S S S Si Ag Ag Ag Ag Si S S S S S S Si Ag Ag Ag Si S S S Ag", "substrate_atoms": 112, "positions_from_the_learned_potential_A": [[-4.5, -1.57, 7.35], [-4.54, 4.91, 7.08], [-11.58, -1.03, 7.34], [-8.28, 1.3, 8.37], [-11.13, 0.97, 8.05], [-6.6, -2.03, 8.01], [-1.97, 1.0, 7.96], [-4.78, 0.67, 7.55], [-3.35, 3.17, 6.79], [-5.9, 3.32, 8.28], [-9.81, -1.98, 8.39], [-6.56, -3.66, 8.73], [-3.54, 1.83, 8.01], [-9.8, -5.32, 9.39], [-6.61, -0.05, 9.26], [-6.12, 3.53, 10.05], [-9.91, -1.84, 10.12], [-6.74, -3.55, 10.51], [-3.74, 2.32, 9.69], [-4.38, -1.29, 10.34], [-4.89, 4.62, 10.73], [-6.28, 1.93, 10.84], [-11.4, -0.95, 10.59], [-8.48, -0.96, 10.71], [-9.98, -3.5, 10.81], [-1.73, 0.95, 12.04], [-8.16, -4.69, 12.07], [-3.2, 3.48, 11.96], [-8.26, 1.03, 11.98], [-4.66, 0.81, 11.91], [-6.47, -1.68, 11.91], [-5.08, 2.93, 13.42], [-4.72, -2.73, 13.42], [-3.27, -0.21, 13.42], [-8.35, -2.73, 13.42], [-11.25, -2.73, 13.42], [-9.8, -0.21, 13.42], [-0.0, 0.0, 13.56], [-6.53, 0.0, 13.56], [-3.27, -1.89, 14.01], [-9.8, -1.89, 14.01], [-6.53, -3.77, 14.68], [-3.27, 1.89, 14.68], [-0.0, 0.0, 15.34], [-6.53, 0.0, 15.34], [-3.27, -1.89, 15.79], [-9.8, -1.89, 15.79], [-1.45, 0.84, 15.94], [-8.35, -4.82, 15.94], [-3.27, 3.98, 15.94], [-7.99, 0.84, 15.94], [-5.08, 0.84, 15.94], [-6.53, -1.68, 15.94], [-8.17, -2.83, 17.34], [-8.17, 2.83, 17.34], [-9.8, 0.0, 17.34], [-4.9, 2.83, 17.34], [-1.63, 2.83, 17.34], [-3.27, 0.0, 17.34], [-11.61, -0.84, 18.75], [-1.45, -0.84, 18.75], [-9.8, -3.98, 18.75], [-5.08, -0.84, 18.75], [-7.99, -0.84, 18.75], [-6.53, 1.68, 18.75], [-6.53, -3.77, 18.9], [-3.27, 1.89, 18.9], [-0.0, 0.0, 19.34], [-6.53, 0.0, 19.34], [-3.27, -1.89, 20.01], [-9.8, -1.89, 20.01], [-6.53, -3.77, 20.68], [-3.27, 1.89, 20.68], [-0.0, 0.0, 21.12], [-6.53, 0.0, 21.12], [-7.99, -2.93, 21.27], [-5.08, -2.93, 21.27], [-9.8, 0.21, 21.27], [-4.72, 2.73, 21.27], [-1.81, 2.73, 21.27], [-3.27, 0.21, 21.27], [-4.72, -1.15, 22.75], [-5.05, 4.61, 22.81], [-6.39, 2.07, 22.66], [-11.61, -0.85, 22.75], [-8.09, -0.85, 22.69], [-9.72, -3.99, 22.7], [-8.03, 1.29, 23.93], [-10.82, 0.98, 24.32], [-6.51, -2.04, 24.08], [-1.86, 0.87, 24.14], [-4.84, 0.77, 24.03], [-3.45, 3.33, 23.94], [-3.58, -1.94, 25.11], [-9.89, -2.02, 23.8], [-9.45, 2.01, 24.73], [-3.4, 1.68, 24.6], [-9.78, -5.56, 25.31], [-6.47, 0.16, 25.64], [-6.45, 3.65, 26.81], [-9.82, -1.83, 25.59], [-9.23, 2.19, 26.5], [-3.5, 1.76, 26.32], [-4.43, -1.13, 27.8], [-4.92, 4.51, 27.02], [-6.26, 1.96, 27.35], [-11.39, -1.27, 26.22], [-8.58, -0.62, 25.98], [-9.42, -3.38, 26.28], [-3.04, 3.84, 27.99], [-4.4, 1.09, 28.45], [-6.53, -1.72, 28.0], [-5.85, -2.04, 49.09], [-8.84, 1.22, 49.14], [-6.17, 3.55, 49.21], [-5.49, 0.24, 48.47], [-6.98, 1.84, 48.39], [-2.52, -0.86, 47.14], [-6.57, -3.75, 46.84], [-2.15, 2.15, 46.02], [-5.74, 0.09, 46.33], [-7.03, 1.79, 46.15], [-3.65, 4.16, 45.91], [-10.27, -0.31, 45.75], [-6.69, -1.62, 45.56], [-3.88, 0.35, 45.33], [-9.7, -3.76, 45.06], [-12.16, -0.13, 44.97], [-6.59, 3.67, 44.56], [-8.58, -0.77, 43.95], [-3.83, 2.58, 43.78], [-5.91, -1.95, 43.13], [-9.9, -3.93, 42.88], [-12.33, -0.27, 42.79], [-8.46, 1.37, 42.52], [-5.65, 3.44, 42.3], [-2.06, 1.75, 42.17], [-8.64, -2.53, 41.96], [-5.28, 0.02, 41.69], [-6.62, 1.73, 41.59], [-10.31, -0.75, 41.35], [-2.08, -0.33, 40.62], [-6.76, -3.54, 40.5], [-1.8, 2.53, 39.78], [-5.49, 0.06, 39.52], [-6.82, 1.76, 39.42], [-3.46, 4.32, 39.16], [-10.05, 0.03, 38.96], [-6.45, -1.65, 38.81], [-3.64, 0.41, 38.6], [-9.58, -3.59, 38.33], [-12.01, 0.07, 38.24], [-6.19, 3.74, 37.99], [-8.27, -0.64, 37.26], [-3.6, 2.57, 37.16], [-5.68, -1.82, 36.42], [-9.66, -3.8, 36.16], [-12.09, -0.14, 36.08], [-8.22, 1.5, 35.81], [-5.41, 3.57, 35.59], [-1.82, 1.89, 35.45], [-8.41, -2.39, 35.24], [-5.05, 0.16, 34.98], [-6.38, 1.87, 34.88], [-10.07, -0.61, 34.63], [-1.88, -0.17, 33.96], [-6.45, -3.2, 33.86], [-1.74, 2.85, 33.21], [-5.21, 0.1, 32.8], [-6.59, 1.79, 32.69], [-3.3, 4.55, 32.26], [-9.98, 0.39, 32.32], [-5.92, -1.64, 31.96], [-3.39, 0.56, 31.86], [-9.57, -3.34, 31.7], [-11.87, 0.41, 31.44], [-5.83, 3.87, 31.59], [-8.14, -0.87, 31.27], [-3.28, 2.74, 30.54], [-9.71, -3.34, 29.51], [-11.83, 0.47, 29.27], [-1.77, 1.86, 28.73], [-8.74, -1.58, 28.9], [-9.73, 0.58, 27.91]], "relaxed_positions_A": [[-4.5, -1.57, 7.35], [-4.54, 4.91, 7.08], [-11.58, -1.03, 7.34], [-8.28, 1.3, 8.37], [-11.13, 0.97, 8.05], [-6.6, -2.03, 8.01], [-1.97, 1.0, 7.96], [-4.78, 0.67, 7.55], [-3.35, 3.17, 6.79], [-5.9, 3.32, 8.28], [-9.81, -1.98, 8.39], [-6.56, -3.66, 8.73], [-3.54, 1.83, 8.01], [-9.8, -5.32, 9.39], [-6.61, -0.05, 9.26], [-6.12, 3.53, 10.05], [-9.91, -1.84, 10.12], [-6.74, -3.55, 10.51], [-3.74, 2.32, 9.69], [-4.38, -1.29, 10.34], [-4.89, 4.62, 10.73], [-6.28, 1.93, 10.84], [-11.4, -0.95, 10.59], [-8.48, -0.96, 10.71], [-9.98, -3.5, 10.81], [-1.73, 0.95, 12.04], [-8.16, -4.69, 12.07], [-3.2, 3.48, 11.96], [-8.26, 1.03, 11.98], [-4.66, 0.81, 11.91], [-6.47, -1.68, 11.91], [-5.08, 2.93, 13.42], [-4.72, -2.73, 13.42], [-3.27, -0.21, 13.42], [-8.35, -2.73, 13.42], [-11.25, -2.73, 13.42], [-9.8, -0.21, 13.42], [0.0, 0.0, 13.56], [-6.53, 0.0, 13.56], [-3.27, -1.89, 14.01], [-9.8, -1.89, 14.01], [-6.53, -3.77, 14.68], [-3.27, 1.89, 14.68], [0.0, 0.0, 15.34], [-6.53, 0.0, 15.34], [-3.27, -1.89, 15.79], [-9.8, -1.89, 15.79], [-1.45, 0.84, 15.94], [-8.35, -4.82, 15.94], [-3.27, 3.98, 15.94], [-7.99, 0.84, 15.94], [-5.08, 0.84, 15.94], [-6.53, -1.68, 15.94], [-8.17, -2.83, 17.34], [-8.17, 2.83, 17.34], [-9.8, 0.0, 17.34], [-4.9, 2.83, 17.34], [-1.63, 2.83, 17.34], [-3.27, 0.0, 17.34], [-11.61, -0.84, 18.75], [-1.45, -0.84, 18.75], [-9.8, -3.98, 18.75], [-5.08, -0.84, 18.75], [-7.99, -0.84, 18.75], [-6.53, 1.68, 18.75], [-6.53, -3.77, 18.9], [-3.27, 1.89, 18.9], [0.0, 0.0, 19.34], [-6.53, 0.0, 19.34], [-3.27, -1.89, 20.01], [-9.8, -1.89, 20.01], [-6.53, -3.77, 20.68], [-3.27, 1.89, 20.68], [0.0, 0.0, 21.12], [-6.53, 0.0, 21.12], [-7.99, -2.93, 21.27], [-5.08, -2.93, 21.27], [-9.8, 0.21, 21.27], [-4.72, 2.73, 21.27], [-1.81, 2.73, 21.27], [-3.27, 0.21, 21.27], [-4.75, -1.14, 22.72], [-5.03, 4.62, 22.78], [-6.39, 2.03, 22.62], [-11.59, -0.85, 22.76], [-8.12, -0.86, 22.66], [-9.75, -3.97, 22.65], [-8.06, 1.3, 23.92], [-10.85, 0.96, 24.32], [-6.56, -2.04, 24.05], [-1.85, 0.86, 24.15], [-4.83, 0.77, 24.06], [-3.43, 3.33, 23.95], [-3.62, -1.89, 25.13], [-9.89, -2.07, 23.87], [-9.49, 2.01, 24.7], [-3.38, 1.68, 24.61], [-9.77, -5.54, 25.33], [-6.49, 0.15, 25.57], [-6.47, 3.66, 26.82], [-9.82, -1.86, 25.65], [-9.26, 2.21, 26.48], [-3.48, 1.77, 26.34], [-4.43, -1.16, 27.85], [-4.91, 4.48, 27.03], [-6.3, 1.94, 27.31], [-11.38, -1.25, 26.26], [-8.55, -0.66, 26.02], [-9.43, -3.39, 26.4], [-3.02, 3.73, 27.93], [-4.46, 1.08, 28.36], [-6.58, -1.7, 27.93], [-5.92, -2.02, 49.11], [-8.91, 1.24, 49.17], [-6.24, 3.57, 49.24], [-5.56, 0.26, 48.5], [-7.05, 1.87, 48.42], [-2.59, -0.84, 47.17], [-6.64, -3.72, 46.87], [-2.21, 2.17, 46.05], [-5.8, 0.12, 46.35], [-7.09, 1.82, 46.18], [-3.71, 4.18, 45.94], [-10.33, -0.28, 45.78], [-6.75, -1.6, 45.59], [-3.95, 0.37, 45.36], [-9.77, -3.74, 45.09], [-12.23, -0.11, 45.0], [-6.66, 3.69, 44.59], [-8.65, -0.75, 43.98], [-3.89, 2.6, 43.81], [-5.98, -1.93, 43.16], [-9.96, -3.91, 42.91], [-12.39, -0.25, 42.82], [-8.53, 1.39, 42.55], [-5.71, 3.46, 42.33], [-2.12, 1.78, 42.2], [-8.71, -2.5, 41.99], [-5.35, 0.04, 41.72], [-6.68, 1.75, 41.62], [-10.38, -0.73, 41.37], [-2.14, -0.31, 40.65], [-6.83, -3.52, 40.53], [-1.86, 2.56, 39.81], [-5.55, 0.08, 39.55], [-6.89, 1.79, 39.45], [-3.53, 4.34, 39.19], [-10.12, 0.06, 38.99], [-6.52, -1.63, 38.84], [-3.71, 0.44, 38.63], [-9.64, -3.57, 38.36], [-12.08, 0.09, 38.27], [-6.25, 3.76, 38.02], [-8.34, -0.62, 37.29], [-3.67, 2.59, 37.19], [-5.74, -1.79, 36.45], [-9.73, -3.77, 36.19], [-12.16, -0.11, 36.11], [-8.29, 1.53, 35.83], [-5.48, 3.6, 35.62], [-1.88, 1.91, 35.48], [-8.47, -2.37, 35.27], [-5.11, 0.18, 35.01], [-6.45, 1.89, 34.91], [-10.14, -0.59, 34.66], [-1.82, -0.16, 33.99], [-6.53, -3.15, 33.85], [-1.79, 2.74, 33.15], [-5.23, 0.14, 32.82], [-6.62, 1.83, 32.71], [-3.32, 4.54, 32.28], [-10.0, 0.4, 32.37], [-5.92, -1.61, 31.97], [-3.39, 0.61, 31.93], [-9.56, -3.34, 31.73], [-11.89, 0.42, 31.46], [-5.81, 3.91, 31.61], [-8.17, -0.88, 31.35], [-3.3, 2.78, 30.5], [-9.71, -3.33, 29.5], [-11.82, 0.48, 29.29], [-1.78, 1.78, 28.8], [-8.73, -1.54, 28.98], [-9.73, 0.59, 27.89]], "largest_force_eV_per_A": 0.067}, "notes_on_the_results": {"warnings": ["Ag₂MoO₄'s bare levels, and so the dipole, are those of its partly filled plane, and may be far from a real surface's. So may the line-up, where the crystals hardly bond.", "Ag₂SiS₃'s bare levels, and so the dipole, are those of its partly filled plane, and may be far from a real surface's. So may the line-up, where the crystals hardly bond.", "The joined cell has rearranged, moving an atom of O in Ag₂MoO₄ by 1.3 Å, and another search could end elsewhere.", "Alone, the slab of Ag₂MoO₄ has rearranged, moving an atom of O by 2.0 Å. Its bare levels are that slab's, and the work is measured against it."]}, "run_times": ["structure search with the learned potential PET-MAD and D3 (184 atoms): 886 s on 16 vCPUs (AMD EPYC).", "r²SCAN+rVV10 potentials and edges of a bulk crystal in our DFT code, 2 runs (14 to 24 atoms): 8 to 13 s each on 16 vCPUs (AMD EPYC, Intel Xeon).", "HSE06 band edges of a bulk crystal in our DFT code (14 atoms): 13 s on 16 vCPUs (AMD EPYC).", "HSE06 band edges of a bulk crystal in our DFT code (24 atoms): 30 s on 60 vCPUs (AMD EPYC).", "r²SCAN+rVV10 relaxation of a slab in our DFT code, 5 runs (72 to 184 atoms): 156 to 1,495 s each on 16 vCPUs (Intel Xeon).", "r²SCAN+rVV10 single point of a slab in our DFT code, 5 runs (72 to 184 atoms): 56 to 647 s each on 16 vCPUs (Intel Xeon)."]}